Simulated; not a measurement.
{"formula": "Rb4BaSi3O9", "space_group": "Ama2", "property": "effective masses", "method": {"name": "r²SCAN without spin–orbit coupling or phonons, as the bare bands' conductivity masses, averaged over each edge's carriers at 300 K", "program": "The DFT code and BoltzTraP2 26.3.1", "known_error": "We have no test on bands as narrow as its holes', whose masses depend strongly on the functional, and whose real carriers often hop as small polarons, while in our tests the electrons' masses of 12 semiconductors were 8% off HSE06's."}, "notes": ["A carrier's mass is the harmonic mean over directions.", "The distance to the next band is the least at one k-point, among the states within 0.1 eV of the edge.", "A density-of-states mass gives the effective density of states at 300 K, and can lie under the conductivity mass where a band isn't parabolic.", "Values are capped at 50 mₑ. A heavier mass is only rough, and the interpolation's noise can make it far too light.", "Coordinates of k are in the reciprocal axes of the conventional cell.", "The remaining notes are on the crystal's structure and ground state.", "The gap in r²SCAN is typically 20 to 30% too narrow, by our tests."], "values": {"electron_mass_mₑ": 0.45, "electron_masses_by_direction_mₑ": {"along b": 0.45, "along a": 0.45, "along c": 0.46}, "electron_density_of_states_mass_mₑ": 0.45, "effective_density_of_conduction_states_at_300_K_per_cm3": 7.5e+18, "conduction_bottom_at": "Γ", "distance_to_the_next_conduction_band_eV": 1.13, "hole_mass_mₑ": 39, "hole_masses_by_direction_mₑ": {"along a": 16, "along c": "over 50", "along b": "over 50"}, "hole_density_of_states_mass_mₑ": 18, "effective_density_of_valence_states_at_300_K_per_cm3": 2e+21, "valence_top_at": "near k = (0, 0.38, 0)", "distance_to_the_next_valence_band_eV": 0.0}, "structure": {"cell": {"a": 11.393, "b": 8.211, "c": 12.371}, "sites": [["Rb", "4a", 0, 0, 0], ["Rb", "4a", 0, 0, 0.459], ["Rb", "4b", 0.25, 0.0535, 0.6622], ["Rb", "4b", 0.25, 0.2293, 0.9504], ["Ba", "4b", 0.25, 0.4986, 0.7125], ["Si", "4b", 0.25, 0.272, 0.4111], ["Si", "8c", 0.0325, 0.307, 0.2381], ["O", "4a", 0, 0, 0.709], ["O", "4b", 0.25, 0.0783, 0.4295], ["O", "4b", 0.25, 0.3828, 0.5175], ["O", "8c", 0.0829, 0.2829, 0.7821], ["O", "8c", 0.0966, 0.232, 0.1339], ["O", "8c", 0.1331, 0.3215, 0.3369]], "relaxed_in": "r²SCAN", "starting_structure": "a guess, made by putting other elements into another crystal's structure, and relaxing or resizing it with learned potentials"}, "ground_state": {"method": "r²SCAN", "program": "dft", "energy_above_hull_meV_per_atom": 0, "magnetic_order": "none"}, "notes_on_the_results": {"notes": ["The valence band comes within 0.02 eV of its top at Γ too.", "Holes, whose edge lies at a point near k = (0, 0.38, 0): 16.1 mₑ along a, 86 along c and 250 along b, with a harmonic mean of 38.6. Their band comes within 0.02 eV of that edge at Γ, where the gap counts as direct. Their density-of-states mass, with all bands and valleys, is 18.3 mₑ. At the edge's own wavevector, the next band lies 0.06 eV lower. Among the states within 0.1 eV of the edge, that vertical distance falls to zero."]}, "run_times": {"this_property": ["r²SCAN single point with band energies, 6 runs (34 atoms, 18 k-points): from 9 s (bands at 24 k-points) to 2.0 min (bands at 320 k-points) on 16 vCPUs, summing to 5.8 min.", "r²SCAN single point with band energies (34 atoms, 18 k-points, bands at 1 k-point): 33 s on 4 vCPUs (Intel Xeon).", "BoltzTraP2, band interpolation and Boltzmann transport (34 atoms, 11 bands, 230 irreducible k-points): 8 s on 4 vCPUs (Intel Xeon).", "Together these used 96 vCPU-minutes."]}}